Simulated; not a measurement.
{"formula": "RaBi2O6", "space_group": "P-31m", "property": "elastic stiffness", "method": {"name": "r²SCAN, from the stresses under strains of about 1% with the atoms relaxed, at 0 K", "program": "dft", "known_error": "In our tests of r²SCAN on semiconductors and insulators without moments, the bulk modulus was typically 6% from the measured one (167 crystals), and the shear modulus 4%, mostly too high (57)."}, "notes": ["The constants are the independent ones, in Voigt's notation, with x along a and y in the plane of a and b.", "The first three moduli are a polycrystal's, as Hill's means of Reuss's and Voigt's bounds, and they give the sound speeds and the Debye temperature. The hydrostatic bulk modulus is a single crystal's, in the limit of zero pressure. The minimum conductivity is Cahill's estimate of what vibrations alone would carry in the same solid fully disordered, at high temperature, and isn't the crystal's.", "An elastically stable crystal can still have unstable vibrations.", "The values leave out spin–orbit coupling.", "The remaining notes are on the crystal's structure and ground state.", "Nearly all the compounds of Ra from which the hull is built are copies of like elements' compounds, so a missing competing phase is likelier than usual.", "The gap in r²SCAN is typically 20 to 30% too narrow, by our tests."], "structure": {"cell": {"a": 5.624, "c": 5.964}, "sites": [["Ra", "1a", 0, 0, 0], ["Bi", "2d", "1/3", "2/3", 0.5], ["O", "6k", 0.3851, 0, 0.2999]], "relaxed_in": "r²SCAN", "starting_structure": "a guess, made by putting other elements into another crystal's structure, with its cell estimated from like compounds, by learned potentials and a fit to DFT's volumes"}, "values": {"bulk_modulus_GPa": 74.8, "shear_modulus_GPa": 30.7, "young_modulus_GPa": 80.9, "poisson_ratio": 0.32, "elastically_stable": true, "elastic_constants_GPa": {"C11": 154, "C12": 83.2, "C13": 42.8, "C33": 81.9, "C44": 28.9, "C15": 12.8}, "density_g_per_cm3": 7.52, "hydrostatic_bulk_modulus_GPa": 68.6, "bulk_modulus_bounds_GPa": [68.6, 80.9], "shear_modulus_bounds_GPa": [27.8, 33.5], "universal_anisotropy_index": 1.2, "bulk_over_shear_modulus": 2.44, "young_moduli_along_x_y_z_GPa": [91.5, 91.5, 66.5], "linear_compressibilities_along_x_y_z_per_TPa": [2.47, 2.47, 9.62], "longitudinal_sound_speed_km_per_s": 3.92, "transverse_sound_speed_km_per_s": 2.02, "mean_sound_speed_km_per_s": 2.26, "debye_temperature_K": 256, "minimum_lattice_thermal_conductivity_W_per_m_K": 0.64}, "ground_state": {"method": "r²SCAN", "program": "dft", "energy_above_hull_meV_per_atom": 0, "magnetic_order": "none"}, "notes_on_the_results": {"notes": ["The remaining notes are on the crystal's structure and ground state.", "An estimate puts this formula's other structure higher. It rests on a stored DFT result in the DFT code's r²SCAN+rVV10, shifted by a fit to the scale of the DFT code's r²SCAN. Only the shift depends on a structure that a learned potential relaxed."]}, "run_times": {"this_property": ["r²SCAN relaxation in a fixed cell for the elastic constants, 4 runs (9 atoms, 5×5×5 k-mesh): from 11 s (5 steps) to 34 s (7 steps) on 16 vCPUs, summing to 77 s.", "r²SCAN relaxation in a fixed cell for the elastic constants (9 atoms, 5×5×5 k-mesh, 1 step): 5 s on 4 vCPUs (AMD EPYC).", "Together these used 21 vCPU-minutes."]}}